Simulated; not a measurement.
{"series": "Selective deposition: Ru(tmm)(CO)₃ [tricarbonyl(trimethylenemethane)ruthenium] on a layer of BuCHCH₂ [1-hexene] on each surface", "what_changes": "the surface", "about": "These values are gathered from the members' own records, and the series may have further members that aren't given here. A pair of members is compared in the methods that have both. The methods disagree on it if two put it in opposite orders, each by more than any stated margin, and it's otherwise too close to tell if one is within that margin. Signs are counted likewise. A percentage is null where the mean size is within the margin. Agreement between methods doesn't show that they're right.", "quantities": [{"quantity": "the whole precursor's adsorption energy on the full layer, in eV", "methods_and_checks": ["Plane-wave PAW DFT on slabs in the DFT code. Learned potentials proposed the structures, r²SCAN+rVV10 converged them, and any other method is a single point on those. Energies have no zero-point terms. Each member has the fastest of its searched reactions, by transition-state theory at 250 °C and 10 Pa, so the sort can change along the series. A product can fall back until its by-product leaves, or until a further step uses it up, which is assumed to take a second. An H atom that splits off an arriving molecule on a metal is assumed not to return. The layer is one packing in a small periodic cell, on an ideal slab, and a missing molecule repeats in every cell. A real layer has a range of gaps, and boundaries and dirt, and can spread aside to make room. A co-reactant can also change it, as by hydrolysing a silane's remaining ligands. So these numbers don't say whether a real film grows. No barrier in a layer has been checked against a measurement. Forty cases on layers were searched again, from another seed and with twice the effort. In r²SCAN+rVV10, 76 bound states moved by 0.06 eV on average (5% of the binding), and three were lower by 0.2 to 0.9 eV. 126 reactions' tops moved by 0.15 eV (13% of their mean distance from the gas's level): 12 were lower by 0.2 to 1.3 eV, and 14 higher by 0.2 to 1.0. So the fastest rate at 250 °C moved over a hundredfold on 17 of 75 faces. Both searches share their potentials and their rules for sites, and can miss the same path. These are calculated steps on ideal slabs, and no forecast of whether or where a film grows, even where the methods agree. A rule that we built on such steps called 22 of 50 published cases of selective deposition rightly (44%), where always saying “no selectivity” gets 25."], "members": [{"member": "bare Cu(111)", "r²SCAN+rVV10": -0.75, "rev-vdW-DF2": -0.63, "optB88-vdW": -0.91}, {"member": "bare Ru(0001)", "r²SCAN+rVV10": -0.55, "rev-vdW-DF2": -0.44, "optB88-vdW": -0.73}], "agreement": {"margin": 0.1, "all methods": {"on_each_member's_sign": {"agree": 2, "disagree": 0}, "on_each_pair's_order": {"agree": 1, "disagree": 0}}, "rev-vdW-DF2 against r²SCAN+rVV10": {"on_each_member's_sign": {"agree": 2, "disagree": 0}, "on_each_pair's_order": {"agree": 1, "disagree": 0}, "mean_difference": 0.115, "mean_absolute_difference_as_percent_of_the_mean_size": 17.7, "mean_absolute_difference_in_changes_between_members_as_percent_of_their_mean_size": 5.0}, "optB88-vdW against r²SCAN+rVV10": {"on_each_member's_sign": {"agree": 2, "disagree": 0}, "on_each_pair's_order": {"agree": 1, "disagree": 0}, "mean_difference": -0.17, "mean_absolute_difference_as_percent_of_the_mean_size": 26.2, "mean_absolute_difference_in_changes_between_members_as_percent_of_their_mean_size": 10.0}}}, {"quantity": "the energy of the fastest reaction's top on the full layer, from the reactants, in eV", "methods_and_checks": ["Plane-wave PAW DFT on slabs in the DFT code. Learned potentials proposed the structures, r²SCAN+rVV10 converged them, and any other method is a single point on those. Energies have no zero-point terms. Each member has the fastest of its searched reactions, by transition-state theory at 250 °C and 10 Pa, so the sort can change along the series. A product can fall back until its by-product leaves, or until a further step uses it up, which is assumed to take a second. An H atom that splits off an arriving molecule on a metal is assumed not to return. The layer is one packing in a small periodic cell, on an ideal slab, and a missing molecule repeats in every cell. A real layer has a range of gaps, and boundaries and dirt, and can spread aside to make room. A co-reactant can also change it, as by hydrolysing a silane's remaining ligands. So these numbers don't say whether a real film grows. No barrier in a layer has been checked against a measurement. Forty cases on layers were searched again, from another seed and with twice the effort. In r²SCAN+rVV10, 76 bound states moved by 0.06 eV on average (5% of the binding), and three were lower by 0.2 to 0.9 eV. 126 reactions' tops moved by 0.15 eV (13% of their mean distance from the gas's level): 12 were lower by 0.2 to 1.3 eV, and 14 higher by 0.2 to 1.0. So the fastest rate at 250 °C moved over a hundredfold on 17 of 75 faces. Both searches share their potentials and their rules for sites, and can miss the same path. These are calculated steps on ideal slabs, and no forecast of whether or where a film grows, even where the methods agree. A rule that we built on such steps called 22 of 50 published cases of selective deposition rightly (44%), where always saying “no selectivity” gets 25."], "members": [{"member": "bare Cu(111)", "note": "Ru(tmm)(CO)₃ → Ru(tmm)(CO)₂* + CO*. Its top is a constrained structure, and no saddle. Somewhere on its path inhibitors have moved across the face, with no barrier calculated for that.", "r²SCAN+rVV10": 0.14, "rev-vdW-DF2": 0.48, "optB88-vdW": 0.2}, {"member": "bare Ru(0001)", "note": "Ru(tmm)(CO)₃ → Ru(tmm)(CO)₂* + CO*. Its top is a constrained structure, and no saddle. Somewhere on its path inhibitors have moved across the face, with no barrier calculated for that.", "r²SCAN+rVV10": 0.06, "rev-vdW-DF2": 0.41, "optB88-vdW": 0.25}], "agreement": {"margin": 0.1, "all methods": {"on_each_member's_sign": {"agree": 1, "disagree": 0, "too_close_to_tell": 1}, "on_each_pair's_order": {"agree": 0, "disagree": 0, "too_close_to_tell": 1}}, "rev-vdW-DF2 against r²SCAN+rVV10": {"on_each_member's_sign": {"agree": 1, "disagree": 0, "too_close_to_tell": 1}, "on_each_pair's_order": {"agree": 0, "disagree": 0, "too_close_to_tell": 1}, "mean_difference": 0.345, "mean_absolute_difference_as_percent_of_the_mean_size": null, "mean_absolute_difference_in_changes_between_members_as_percent_of_their_mean_size": null}, "optB88-vdW against r²SCAN+rVV10": {"on_each_member's_sign": {"agree": 1, "disagree": 0, "too_close_to_tell": 1}, "on_each_pair's_order": {"agree": 0, "disagree": 0, "too_close_to_tell": 1}, "mean_difference": 0.125, "mean_absolute_difference_as_percent_of_the_mean_size": null, "mean_absolute_difference_in_changes_between_members_as_percent_of_their_mean_size": null}}}, {"quantity": "the whole precursor's adsorption energy on the layer with one molecule missing, in eV", "methods_and_checks": ["Plane-wave PAW DFT on slabs in the DFT code. Learned potentials proposed the structures, r²SCAN+rVV10 converged them, and any other method is a single point on those. Energies have no zero-point terms. Each member has the fastest of its searched reactions, by transition-state theory at 250 °C and 10 Pa, so the sort can change along the series. A product can fall back until its by-product leaves, or until a further step uses it up, which is assumed to take a second. An H atom that splits off an arriving molecule on a metal is assumed not to return. The layer is one packing in a small periodic cell, on an ideal slab, and a missing molecule repeats in every cell. A real layer has a range of gaps, and boundaries and dirt, and can spread aside to make room. A co-reactant can also change it, as by hydrolysing a silane's remaining ligands. So these numbers don't say whether a real film grows. No barrier in a layer has been checked against a measurement. Forty cases on layers were searched again, from another seed and with twice the effort. In r²SCAN+rVV10, 76 bound states moved by 0.06 eV on average (5% of the binding), and three were lower by 0.2 to 0.9 eV. 126 reactions' tops moved by 0.15 eV (13% of their mean distance from the gas's level): 12 were lower by 0.2 to 1.3 eV, and 14 higher by 0.2 to 1.0. So the fastest rate at 250 °C moved over a hundredfold on 17 of 75 faces. Both searches share their potentials and their rules for sites, and can miss the same path. These are calculated steps on ideal slabs, and no forecast of whether or where a film grows, even where the methods agree. A rule that we built on such steps called 22 of 50 published cases of selective deposition rightly (44%), where always saying “no selectivity” gets 25."], "members": [{"member": "bare Cu(111)", "r²SCAN+rVV10": -1.08, "rev-vdW-DF2": -0.45, "optB88-vdW": -0.54}, {"member": "bare Ru(0001)", "note": "It binds more strongly beyond a barrier to its entry.", "r²SCAN+rVV10": -0.88, "rev-vdW-DF2": -0.63, "optB88-vdW": -1.01}], "agreement": {"margin": 0.1, "all methods": {"on_each_member's_sign": {"agree": 2, "disagree": 0}, "on_each_pair's_order": {"agree": 0, "disagree": 1}}, "rev-vdW-DF2 against r²SCAN+rVV10": {"on_each_member's_sign": {"agree": 2, "disagree": 0}, "on_each_pair's_order": {"agree": 0, "disagree": 1}, "mean_difference": 0.44, "mean_absolute_difference_as_percent_of_the_mean_size": 44.9, "mean_absolute_difference_in_changes_between_members_as_percent_of_their_mean_size": 190.0}, "optB88-vdW against r²SCAN+rVV10": {"on_each_member's_sign": {"agree": 2, "disagree": 0}, "on_each_pair's_order": {"agree": 0, "disagree": 1}, "mean_difference": 0.205, "mean_absolute_difference_as_percent_of_the_mean_size": 34.2, "mean_absolute_difference_in_changes_between_members_as_percent_of_their_mean_size": 335.0}}}, {"quantity": "the energy of the fastest reaction's top on the layer with one molecule missing, from the reactants, in eV", "methods_and_checks": ["Plane-wave PAW DFT on slabs in the DFT code. Learned potentials proposed the structures, r²SCAN+rVV10 converged them, and any other method is a single point on those. Energies have no zero-point terms. Each member has the fastest of its searched reactions, by transition-state theory at 250 °C and 10 Pa, so the sort can change along the series. A product can fall back until its by-product leaves, or until a further step uses it up, which is assumed to take a second. An H atom that splits off an arriving molecule on a metal is assumed not to return. The layer is one packing in a small periodic cell, on an ideal slab, and a missing molecule repeats in every cell. A real layer has a range of gaps, and boundaries and dirt, and can spread aside to make room. A co-reactant can also change it, as by hydrolysing a silane's remaining ligands. So these numbers don't say whether a real film grows. No barrier in a layer has been checked against a measurement. Forty cases on layers were searched again, from another seed and with twice the effort. In r²SCAN+rVV10, 76 bound states moved by 0.06 eV on average (5% of the binding), and three were lower by 0.2 to 0.9 eV. 126 reactions' tops moved by 0.15 eV (13% of their mean distance from the gas's level): 12 were lower by 0.2 to 1.3 eV, and 14 higher by 0.2 to 1.0. So the fastest rate at 250 °C moved over a hundredfold on 17 of 75 faces. Both searches share their potentials and their rules for sites, and can miss the same path. These are calculated steps on ideal slabs, and no forecast of whether or where a film grows, even where the methods agree. A rule that we built on such steps called 22 of 50 published cases of selective deposition rightly (44%), where always saying “no selectivity” gets 25."], "members": [{"member": "bare Cu(111)", "note": "Ru(tmm)(CO)₃ → Ru(tmm)(CO)₂* + CO*. Somewhere on its path inhibitors have moved across the face, with no barrier calculated for that.", "r²SCAN+rVV10": -0.55, "rev-vdW-DF2": 0.0, "optB88-vdW": -0.12}, {"member": "bare Ru(0001)", "note": "Ru(tmm)(CO)₃ → C₇H₅O₃Ru* + H*, by C–H scission.", "r²SCAN+rVV10": -0.23, "rev-vdW-DF2": 0.07, "optB88-vdW": -0.1}], "agreement": {"margin": 0.1, "all methods": {"on_each_member's_sign": {"agree": 0, "disagree": 0, "too_close_to_tell": 2}, "on_each_pair's_order": {"agree": 0, "disagree": 0, "too_close_to_tell": 1}}, "rev-vdW-DF2 against r²SCAN+rVV10": {"on_each_member's_sign": {"agree": 0, "disagree": 0, "too_close_to_tell": 2}, "on_each_pair's_order": {"agree": 0, "disagree": 0, "too_close_to_tell": 1}, "mean_difference": 0.425, "mean_absolute_difference_as_percent_of_the_mean_size": 109.0, "mean_absolute_difference_in_changes_between_members_as_percent_of_their_mean_size": 78.1}, "optB88-vdW against r²SCAN+rVV10": {"on_each_member's_sign": {"agree": 1, "disagree": 0, "too_close_to_tell": 1}, "on_each_pair's_order": {"agree": 0, "disagree": 0, "too_close_to_tell": 1}, "mean_difference": 0.28, "mean_absolute_difference_as_percent_of_the_mean_size": 71.8, "mean_absolute_difference_in_changes_between_members_as_percent_of_their_mean_size": 93.7}}}]}